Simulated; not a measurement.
{"series": "Adsorption of the metal carbonyls on Si(100)-(2×1), with one OH and one H on each dimer, and every OH on the same side of the row", "what_changes": "the metal", "about": "These values are gathered from the members' own records, and the series may have further members that aren't given here. A pair of members is compared in the methods that have both. The methods disagree on it if two put it in opposite orders, each by more than any stated margin, and it's otherwise too close to tell if one is within that margin. Signs are counted likewise. A percentage is null where the mean size is within the margin. Agreement between methods doesn't show that they're right.", "quantities": [{"quantity": "adsorption energy, in eV", "methods_and_checks": ["Plane-wave PAW DFT, with one adsorbate in a periodic slab's cell. A learned potential proposed the poses, r²SCAN+rVV10 relaxed the best, and the other functionals took its lowest structure, which they relaxed again on metals and left as it was elsewhere, so another form may be lower in them. Each value is for the lowest structure found in which the adsorbate stays whole, counted from the clean slab and the free adsorbate, and is negative for binding. A member that reacted in every start, or in effect in its lowest structure, is missing. Reactions weren't searched for and no barrier was calculated, so a member with no remark on a lower product may be only metastable too. Members can also differ in their cell, as each one's coverage shows, and unlike surfaces in their slab's thickness and in how fully they're ended."], "members": [{"member": "Cr(CO)6", "note": "0.8 per nm²; hydrogen-bonded; counted from another form of the clean slab, 0.37 eV below its first in r²SCAN+rVV10; counted from a metastable form of the clean slab; its class is unchecked against measurements; its own record has a doubt", "r²SCAN+rVV10": -0.51, "rev-vdW-DF2": -0.44, "RPBE-D3": -0.45, "HSE06-D3": -0.59, "ωB97M-V": -0.59}, {"member": "Mo(CO)6", "note": "0.8 per nm²; no bond to the surface; counted from a metastable form of the clean slab; its class is unchecked against measurements", "r²SCAN+rVV10": -0.48, "rev-vdW-DF2": -0.39, "RPBE-D3": -0.42, "HSE06-D3": -0.56, "ωB97M-V": -0.56}, {"member": "W(CO)6", "note": "0.8 per nm²; no bond to the surface; counted from a metastable form of the clean slab; its class is unchecked against measurements", "r²SCAN+rVV10": -0.49, "rev-vdW-DF2": -0.4, "RPBE-D3": -0.44, "HSE06-D3": -0.59, "ωB97M-V": -0.57}], "agreement": {"margin": 0.05, "all methods": {"on_each_member's_sign": {"agree": 3, "disagree": 0}, "on_each_pair's_order": {"agree": 0, "disagree": 0, "too_close_to_tell": 3}}, "rev-vdW-DF2 against r²SCAN+rVV10": {"on_each_member's_sign": {"agree": 3, "disagree": 0}, "on_each_pair's_order": {"agree": 0, "disagree": 0, "too_close_to_tell": 3}, "mean_difference": 0.0833, "mean_absolute_difference_as_percent_of_the_mean_size": 16.9, "mean_absolute_difference_in_changes_between_members_as_percent_of_their_mean_size": null}, "RPBE-D3 against r²SCAN+rVV10": {"on_each_member's_sign": {"agree": 3, "disagree": 0}, "on_each_pair's_order": {"agree": 0, "disagree": 0, "too_close_to_tell": 3}, "mean_difference": 0.0567, "mean_absolute_difference_as_percent_of_the_mean_size": 11.5, "mean_absolute_difference_in_changes_between_members_as_percent_of_their_mean_size": null}, "HSE06-D3 against r²SCAN+rVV10": {"on_each_member's_sign": {"agree": 3, "disagree": 0}, "on_each_pair's_order": {"agree": 0, "disagree": 0, "too_close_to_tell": 3}, "mean_difference": -0.0867, "mean_absolute_difference_as_percent_of_the_mean_size": 17.6, "mean_absolute_difference_in_changes_between_members_as_percent_of_their_mean_size": null}, "ωB97M-V against r²SCAN+rVV10": {"on_each_member's_sign": {"agree": 3, "disagree": 0}, "on_each_pair's_order": {"agree": 0, "disagree": 0, "too_close_to_tell": 3}, "mean_difference": -0.08, "mean_absolute_difference_as_percent_of_the_mean_size": 16.2, "mean_absolute_difference_in_changes_between_members_as_percent_of_their_mean_size": null}}}]}